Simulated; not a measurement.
{"property": "how strain changes a point defect's energies", "host": "zircon-type ZrSiO4", "formula": "ZrSiO4", "defect": "F on a site of O paired with an interstitial H", "symbol": "F_O–H_i", "method": "Plane-wave PAW DFT, in a supercell of 180 sites with one k-point away from Γ, Gaussian smearing of 0.01 eV and no symmetry, at 0 K and without vibrations, dispersion or spin–orbit coupling. Each charge starts from its own lowest site, structure and spin, which a search of many sites, rebonded shapes and random moves had found in r²SCAN and HSE06, without strain and with an older build. HSE06 relaxed the atoms to 0.005 eV/Å without strain, and to 0.01 at each strain of the series. DD-r²SCAN and r²SCAN each moved the atoms again, without strain. Each method has its own lattice and elastic constants, and its cutoff's middle is 510 eV in HSE06, 570 eV in DD-r²SCAN and 570 eV in r²SCAN. DD-r²SCAN is a dielectric-dependent global hybrid on r²SCAN, whose 25.7% of exact exchange is the inverse of r²SCAN's optical permittivity. Each relaxed cell was searched for lower electronic states, with an open shell's net spin held. A strained one starts from the unstrained structure and magnetic order, so another form may come lower under strain. Dipoles come from the stress less the perfect supercell's, averaged over the defect's own symmetry. Charged formation energies have Kumagai and Oba's correction, with r²SCAN's static permittivity and its slope in the strain. Their dipoles take the band edge's own slope, in place of the program's estimated offset.", "known_error": "Against measurements, and as a share of their mean size, HSE06 missed the volumes of 12 dopants in Si, Ge, GaAs and diamond by 20% on average, the pressure shifts of 16 levels in Si, Ge, GaAs and InP by 19%, and the traceless dipoles of 6 defects in Si and diamond by 26%, with every clear sign right. Most of those levels' shifts are largely the band's own. No other host was checked, and so no oxide or nitride.", "definitions": "Strain and stress are positive in tension. The conventional cell's a lies along x and its b in the plane of x and y, and tensors are listed as xx, yy, zz, yz, xz and xy. The elastic dipole is minus the formation energy's slope in the strain, with the atoms' chemical potentials fixed. The relaxation volume is that energy's slope in the pressure, where 1 Å³ is 6.24 meV/GPa. It's the crystal's change of volume at a fixed number of sites. An atom's listed neighbours are only its nearest, and may leave out bonds that are over about a tenth longer. A charged defect's values depend on where its electrons go, and have the Fermi level tied to the valence band's top unless they name the conduction band. Where a strain splits either edge, dipoles and slopes take its mean, while the series takes the highest valence state and the lowest conduction one. Under biaxial strain the crystal is a film on the named plane with a free face, and under uniaxial stress a bar along the named direction with free sides, both by linear elasticity. Slopes are for the printed orientation under each equivalent plane or direction. The series takes at each sign the one that lowers the energy most, as if the defect could turn. Each charge is oriented and turned by itself, so the difference of two charges' printed slopes needn't be a level's. The values hold only for the printed form and its copies under the host's symmetry. Any form on an unlike site or along an unlike bond wasn't strained, though it can lie close in energy and have slopes of the other sign.", "notes": ["At the charge +2: In the search this pair lay above its separated parts at every Fermi level, so it isn't bound, and would last only while they can't move.", "By the search it can also take the charge -2, at which it wasn't strained.", "All the methods share a supercell and k-point that needn't have the host's symmetry. Where an unpaired electron has nearly equal orbitals to choose from, that can pick one or turn the dipole."], "host_crystal": {"space_group": "I4_1/amd", "a_b_c_Å": {"HSE06": [6.616, 6.616, 5.966], "DD-r²SCAN": [6.585, 6.585, 5.952], "r²SCAN": [6.623, 6.623, 5.988]}, "volume_per_atom_Å3": {"HSE06": 10.88, "DD-r²SCAN": 10.75, "r²SCAN": 10.94}, "bulk_modulus_GPa": {"HSE06": 223, "DD-r²SCAN": 238, "r²SCAN": 223}, "elastic_constants_in_HSE06_GPa": {"C11": 415, "C12": 65, "C13": 156, "C33": 491, "C44": 111, "C66": 50}, "band_gap_eV": {"HSE06": 6.49, "DD-r²SCAN": 7.79, "r²SCAN": 5.24}, "gap_under_pressure_meV_per_GPa": {"HSE06": 27.5, "DD-r²SCAN": 26.8, "r²SCAN": 27.6}, "dipole_to_add_per_unit_charge_for_the_conduction_band_in_HSE06_eV": [6.3, 6.3, 5.6, 0.0, 0.0, 0.0]}, "states": [{"charge": 2, "net_spin_μB": 0, "structure_in_HSE06": {"point_group_within_0.1_Å": "1", "in_words": "One F has 1 Si at 1.67 Å and 1 Zr at 2.36 Å, and lies on a site of O, which in the perfect crystal has 3 neighbours at a mean 2.01 Å. One H lies between the sites, with 1 O at 0.98 Å.", "nearest_atoms_Å": ["H -0.62 -0.37 -1.26", "F 0.62 0.38 1.25", "O 0.36 -0.50 -1.24", "Si 0.62 1.71 2.26", "Zr 0.61 -1.94 0.79"]}, "Bader_charges_and_volumes_in_HSE06": "F -0.88 e and 12.0 Å³; H +0.64 e and 1.4 Å³; the perfect host's O -1.53 e and 13.3 Å³; the perfect host's Si +3.30 e and 2.8 Å³; the perfect host's Zr +2.81 e and 9.5 Å³", "elastic_dipole_eV": {"HSE06": [-1.7, 13.4, 7.5, -1.6, 0.1, 0.7], "DD-r²SCAN": [-1.4, 13.5, 6.6, -1.7, 0.0, 0.8], "r²SCAN": [-1.3, 13.0, 6.4, -1.5, 0.0, 0.7]}, "relaxation_volume_Å3": {"HSE06": 4.4, "DD-r²SCAN": 4.1, "r²SCAN": 4.3}, "relaxation_volume_with_the_Fermi_level_at_the_conduction_band_Å3": {"HSE06": 13.3, "DD-r²SCAN": 12.7, "r²SCAN": 13.1}, "slopes_of_the_formation_energy": {"meV_per_%_of_biaxial_strain": {"(0 0 1)": {"HSE06": -70, "DD-r²SCAN": -79, "r²SCAN": -76}}, "meV_per_%_of_strain_under_uniaxial_stress": {"[1 0 0]": {"HSE06": 46, "DD-r²SCAN": 41, "r²SCAN": 38}, "[0 1 0]": {"HSE06": -112, "DD-r²SCAN": -116, "r²SCAN": -111}}}}, {"charge": 0, "net_spin_μB": 0, "structure_in_HSE06": {"point_group_within_0.1_Å": "1", "in_words": "One H lies between the sites, with 1 Si at 1.46 Å. One F has 1 H at 2.02 Å, 1 Si at 2.10 Å, 2 Zr at 2.19 to 2.25 Å and 2 O at 2.36 to 2.42 Å, and lies 0.74 Å from a site of O, which in the perfect crystal has 3 neighbours at a mean 2.01 Å. The host's other largest moves are O by 0.44 Å.", "nearest_atoms_Å": ["H -0.88 0.10 0.49", "F 0.88 -0.10 -0.49", "Si -0.01 1.19 0.91", "Zr 0.21 -2.17 -0.68", "O -1.07 1.58 2.11", "Zr 0.23 1.21 -2.21", "O 0.14 -0.90 -2.58", "O 2.33 1.32 -1.81"]}, "Bader_charges_and_volumes_in_HSE06": "H -0.70 e and 7.0 Å³; F -0.82 e and 10.3 Å³", "elastic_dipole_eV": {"HSE06": [1.7, 3.3, 7.1, 2.5, -4.6, -0.6], "DD-r²SCAN": [1.6, 2.8, 7.0, 2.4, -4.7, -0.5], "r²SCAN": [1.7, 2.8, 6.6, 2.3, -4.5, -0.5]}, "relaxation_volume_Å3": {"HSE06": 2.5, "DD-r²SCAN": 2.2, "r²SCAN": 2.3}, "slopes_of_the_formation_energy": {"meV_per_%_of_biaxial_strain": {"(0 0 1)": {"HSE06": -5, "DD-r²SCAN": -1, "r²SCAN": -3}}, "meV_per_%_of_strain_under_uniaxial_stress": {"[1 0 0]": {"HSE06": 6, "DD-r²SCAN": 6, "r²SCAN": 5}, "[0 1 0]": {"HSE06": -11, "DD-r²SCAN": -7, "r²SCAN": -7}}}}, {"charge": -1, "net_spin_μB": 1, "structure_in_HSE06": {"point_group_within_0.04_Å": "1", "in_words": "One H lies between the sites, with 1 Si at 1.47 Å. One F has 1 Si at 1.94 Å, 1 H at 2.03 Å and 2 Zr at 2.25 to 2.30 Å, and lies 0.80 Å from a site of O, which in the perfect crystal has 3 neighbours at a mean 2.01 Å. The host's other largest moves are O by 0.38 Å. The largest moments, in μB, are 0.73 on Zr.", "nearest_atoms_Å": ["H 0.92 0.01 -0.43", "F -0.92 -0.01 0.43", "Si 0.02 1.09 -0.86", "O 1.10 1.48 -2.08", "Zr -0.20 1.17 2.21", "Zr -0.19 -2.18 0.68"]}, "Bader_charges_and_volumes_in_HSE06": "H -0.70 e and 7.0 Å³; F -0.85 e and 10.2 Å³", "elastic_dipole_eV": {"HSE06": [8.9, 7.4, 12.5, -0.2, -4.6, -0.9], "DD-r²SCAN": [9.0, 7.3, 13.0, 0.0, -4.7, -1.1], "r²SCAN": [8.4, 5.8, 11.4, -1.0, -4.5, -0.6]}, "relaxation_volume_Å3": {"HSE06": 6.5, "DD-r²SCAN": 6.2, "r²SCAN": 5.8}, "relaxation_volume_with_the_Fermi_level_at_the_conduction_band_Å3": {"HSE06": 2.1, "DD-r²SCAN": 1.9, "r²SCAN": 1.3}, "slopes_of_the_formation_energy": {"meV_per_%_of_biaxial_strain": {"(0 0 1)": {"HSE06": -83, "DD-r²SCAN": -81, "r²SCAN": -69}}, "meV_per_%_of_strain_under_uniaxial_stress": {"[1 0 0]": {"HSE06": -48, "DD-r²SCAN": -48, "r²SCAN": -46}, "[0 1 0]": {"HSE06": -32, "DD-r²SCAN": -29, "r²SCAN": -20}}}}], "levels": [{"transition": "(+2/0)", "above_the_valence_band_eV": {"HSE06": 3.97, "DD-r²SCAN": 4.64, "r²SCAN": 3.06}, "growth_of_its_distance_from_the_valence_band_meV_per_GPa": {"HSE06": -6, "DD-r²SCAN": -6, "r²SCAN": -6}, "growth_of_its_distance_from_the_conduction_band_meV_per_GPa": {"HSE06": 34, "DD-r²SCAN": 33, "r²SCAN": 34}}, {"transition": "(0/-1)", "above_the_valence_band_eV": {"HSE06": 6.04, "DD-r²SCAN": 6.74, "r²SCAN": 5.18}, "growth_of_its_distance_from_the_valence_band_meV_per_GPa": {"HSE06": 25, "DD-r²SCAN": 25, "r²SCAN": 22}, "growth_of_its_distance_from_the_conduction_band_meV_per_GPa": {"HSE06": 2, "DD-r²SCAN": 2, "r²SCAN": 6}}], "agreement_of_the_methods": "Each of the defect's volumes and slopes has 3 methods. Of the 16 that aren't close to zero, they agree on every sign, and their range is a median 11% of the largest size. They agree on the order of the charges' volumes.", "series_in_HSE06": {"hydrostatic_pressure": {"volume_change_%": [-1.5, 0.0, 1.5], "pressure_GPa": [3.49, 0.0, -3.21], "band_gap_eV": [6.585, 6.493, 6.4], "charge_+2": {"change_in_formation_energy_meV": [93, 0, -94], "the_same_at_the_conduction_band_meV": [276, 0, -281], "mean_distance_from_F_to_its_1_nearest_Si_Å": [1.671, 1.673, 1.674], "mean_distance_from_H_to_its_1_nearest_O_Å": [0.986, 0.985, 0.983]}, "charge_0": {"change_in_formation_energy_meV": [44, 0, -59], "mean_distance_from_H_to_its_1_nearest_Si_Å": [1.46, 1.456, 1.453], "mean_distance_from_F_to_its_1_nearest_H_Å": [2.024, 2.023, 2.02]}, "charge_-1": {"change_in_formation_energy_meV": [128, 0, -140], "mean_distance_from_H_to_its_1_nearest_Si_Å": [1.466, 1.465, 1.465], "mean_distance_from_F_to_its_1_nearest_Si_Å": [1.914, 1.941, 1.986]}, "(+2/0)_above_the_valence_band_eV": [3.944, 3.986], "(0/-1)_above_the_valence_band_eV": [6.124, 6.04, 5.959]}, "biaxial_strain_on_(0 0 1)": {"strain_%": [-2.0, -1.0, 0.0, 1.0, 2.0], "stress_GPa": [-8.5, -4.03, 0.0, 3.61, 6.8], "volume_change_per_unit_strain": 1.37, "band_gap_eV": [6.677, 6.583, 6.493, 6.401, 6.307], "rise_of_the_valence_top_beyond_its_mean_slope_meV": [0, 2, 0, 2, 7], "charge_+2": {"change_in_formation_energy_meV": [140, 75, 0, -66, -126], "the_same_at_the_conduction_band_meV": [508, 255, 0, -250, -498], "mean_distance_from_F_to_its_1_nearest_Si_Å": [1.669, 1.672, 1.673, 1.673, 1.671], "mean_distance_from_H_to_its_1_nearest_O_Å": [0.99, 0.987, 0.985, 0.983, 0.981]}, "charge_0": {"change_in_formation_energy_meV": [-6, 1, 0, -9, -24], "mean_distance_from_H_to_its_1_nearest_Si_Å": [1.454, 1.455, 1.456, 1.458, 1.46], "mean_distance_from_F_to_its_1_nearest_H_Å": [2.023, 2.023, 2.023, 2.025, 2.028]}, "charge_-1": {"change_in_formation_energy_meV": [142, 74, 0, -89, -187], "mean_distance_from_H_to_its_1_nearest_Si_Å": [1.461, 1.463, 1.465, 1.467, 1.47], "mean_distance_from_F_to_its_1_nearest_Si_Å": [1.917, 1.929, 1.941, 1.951, 1.961]}, "(0/-1)_above_the_valence_band_eV": [6.188, 6.113, 6.04, 5.96, 5.876]}, "uniaxial_stress_along_[1 0 0]_unless_another_is_named": {"strain_%": [-1.0, 0.0, 1.0], "stress_GPa": [-3.79, 0.0, 3.49], "volume_change_per_unit_strain": 0.65, "band_gap_eV": [6.536, 6.493, 6.449], "charge_+2": {"direction": ["[1 0 0]", null, "[0 1 0]"], "change_in_formation_energy_meV": [-46, 0, -116], "the_same_at_the_conduction_band_meV": [40, 0, -204], "mean_distance_from_F_to_its_1_nearest_Si_Å": [1.669, 1.673, 1.669], "mean_distance_from_H_to_its_1_nearest_O_Å": [0.986, 0.985, 0.984]}, "charge_0": {"direction": ["[1 0 0]", null, "[0 1 0]"], "change_in_formation_energy_meV": [-8, 0, -13], "mean_distance_from_H_to_its_1_nearest_Si_Å": [1.454, 1.456, 1.455], "mean_distance_from_F_to_its_1_nearest_H_Å": [2.02, 2.023, 2.021]}, "charge_-1": {"direction": ["[0 1 0]", null, "[1 0 0]"], "change_in_formation_energy_meV": [27, 0, -50], "mean_distance_from_H_to_its_1_nearest_Si_Å": [1.465, 1.465, 1.467], "mean_distance_from_F_to_its_1_nearest_Si_Å": [1.941, 1.941, 1.948]}, "(0/-1)_above_the_valence_band_eV": [6.075, 6.04, 6.003]}}, "run_times": ["HSE06 relaxation and search for lower states of the perfect supercell, in the DFT code (180 atoms): 40 s on one H100.", "HSE06 relaxation and search for lower states, in the DFT code, 3 runs (181 atoms): 38 to 58 s each on one H100.", "HSE06 relaxations and searches for lower states under strain of the perfect supercell, in the DFT code, 4 runs (180 atoms): 57 to 122 s each on one H200.", "HSE06 relaxations and searches for lower states under strain, in the DFT code, 3 runs (181 atoms): 273 to 284 s each on one H100.", "DD-r²SCAN relaxation and search for lower states of the perfect supercell, in the DFT code (180 atoms): 60 s on one H100.", "DD-r²SCAN relaxation and search for lower states, in the DFT code, 3 runs (181 atoms): 58 to 64 s each on one H100.", "r²SCAN relaxation and search for lower states of the perfect supercell, in the DFT code (180 atoms): 416 s on 8 vCPUs (AMD EPYC).", "r²SCAN relaxation and search for lower states, in the DFT code, 3 runs (181 atoms): 326 to 504 s each on 8 vCPUs (AMD EPYC, Intel Xeon)."]}